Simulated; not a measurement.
{"formula": "FrHg", "space_group": "Cmcm", "property": "relaxed structure and formation energy", "method": {"name": "r²SCAN", "program": "our DFT code", "known_error": "On alloys and other crystals with few anions or none in our tests, it missed measured formation enthalpies by 0.05 eV per atom and volumes by 1.5% on average."}, "notes": ["A learned potential took the relaxation's first steps, and DFT finished it. No distortion of lower symmetry was looked for, except any that an order of spins or orbitals brings, so the crystal may be unstable against one.", "The values with spin–orbit coupling rest on a further run, with no atom moved. All the others leave it out. In our tests on six compounds, our DFT code and VASP differed by 0.01 eV per atom on average in the coupling's effect on the formation energy.", "The hull is built from a list of measured and predicted phases of these elements, in the same method. Most of those were relaxed by a learned potential and then loosely by DFT, which in a few left the potential's cell as it was.", "The states at the Fermi level are averaged over about 0.1 eV.", "Nearly all the compounds of Fr from which the hull is built are copies of like elements' compounds, so a missing competing phase is likelier than usual.", "Francium has no stable isotope, so this crystal is radioactive."], "structure": {"cell": {"a": 5.582, "b": 13.98, "c": 5.275}, "sites": [["Fr", "4c", 0, 0.1456, 0.25], ["Hg", "4c", 0, 0.4435, 0.25]], "relaxed_in": "r²SCAN", "before_relaxation": {"source": "a guess, made by putting other elements into another crystal's structure, with its cell estimated from like compounds, by learned potentials and a fit to DFT's volumes", "space_group": "Cmcm", "cell": {"a": 5.539, "b": 14.062, "c": 5.31}, "sites": [["Fr", "4c", 0, 0.1447, 0.25], ["Hg", "4c", 0, 0.4438, 0.25]]}}, "values": {"formation_energy_eV_per_atom": -0.24, "energy_above_hull_meV_per_atom": 0, "band_gap_eV": 0.0, "states_at_fermi_level_per_eV_per_atom": 0.61, "unenhanced_sommerfeld_coefficient_mJ_per_K2_per_mol_of_atoms": 1.43, "density_g_per_cm3": 6.84, "volume_Å3_per_atom": 51.45, "magnetic_order": "none", "formation_energy_with_spin_orbit_eV_per_atom": -0.254, "band_gap_with_spin_orbit_eV": 0.0, "states_at_fermi_level_with_spin_orbit_per_eV_per_atom": 0.65, "dimensions_of_bonding": 3, "is_polar": false, "nearest_neighbours_Å": {"Hg–Hg": 3.07, "Fr–Hg": 3.97}, "neighbours": {"Fr": "7 Hg (2 at 3.97, 4 at 4.04 and 1 at 4.16 Å) and 6 Fr (4 at 4.82 and 2 at 4.85 Å)", "Hg": "2 Hg at 3.07 Å (118° apart) and 7 Fr (2 at 3.97, 4 at 4.04 and 1 at 4.16 Å)"}, "lowest_mixture_of_other_formulas": [{"formula": "Fr15Hg16", "space_group": "I4_1/a", "share_of_atoms": 0.969, "formation_energy_eV_per_atom": -0.237, "structure_is_by_analogy": true}, {"formula": "Fr", "share_of_atoms": 0.031}], "energy_above_that_mixture_meV_per_atom": -10}, "notes_on_the_results": {"notes": ["The formation energy is relative to bcc Fr (a calculated form, as the solid has never been made) and solid Hg.", "Another structure of this formula, one built by analogy with a form of CsHg, in space group P-1, lies 2 meV per atom above the crystal, which counts as a tie, and has nearly the same volume.", "The relaxed crystal is itself among the listed phases, one built by analogy with a form of CsHg.", "No lower state came from starting with parallel spins."]}, "run_times": {"relaxation_and_ground_state": ["The learned potential PET-MAD, first guess at the structure, which DFT may not use (4 atoms): 15 s on 4 vCPUs (AMD EPYC).", "Our DFT code, r²SCAN single point, 4 runs (4 atoms): from 9 s (160 k-points, light settings) to 49 s (160 k-points, spin-polarised, light settings) on 4 vCPUs (Intel Xeon), summing to 2.0 min.", "Our DFT code, r²SCAN relaxation (4 atoms, 200 k-points, 9 steps): 2.5 min on 4 vCPUs (Intel Xeon).", "Our DFT code, r²SCAN relaxation (4 atoms, 1,056 k-points, 4 steps): 60 s on 16 vCPUs (Intel Xeon).", "Our DFT code, r²SCAN single point with band energies (4 atoms, 200 k-points, bands at 196 k-points): 37 s on 4 vCPUs (Intel Xeon).", "Our DFT code, r²SCAN single point with density of states (4 atoms, 864 k-points): 35 s on 16 vCPUs (Intel Xeon).", "Our DFT code, r²SCAN+SOC single point with density of states (4 atoms, 864 k-points): 2.2 min on 16 vCPUs (Intel Xeon).", "Together these used 82 vCPU-minutes."]}}